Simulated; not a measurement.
{"formula": "Cs2Gd7SiCl18", "space_group": "R-3", "property": "orbital make-up of the electronic states", "method": {"name": "r²SCAN+rVV10, with Löwdin's projections of the states", "program": "our DFT code", "known_error": "In our tests on 61 crystals, our DFT code and VASP agreed within 0.05 eV on a centre and 1 point on a share nine times in ten, but another choice of orbitals often changes a share by 10 to 60% of itself, and typically moves a centre by 0.1 eV, or by 0.3 for an early metal's d and 0.7 for a metal's p."}, "notes": ["Our DFT code projects the states on free atoms' orbitals, made orthogonal by Löwdin's method, and our own script averages over energy, so counts and shares are approximate.", "A shell's centre is the mean energy of the middle 80% of its filled states, over all its element's atoms, and its marks are the means around their 10% and 90% points. Its count includes its share of the bonds, so a formally empty shell has one too.", "r²SCAN puts Gd's filled 4f states about 3 eV too high, and its empty ones too low.", "Energies are from the valence-band top, and states are counted down to −12 eV, or −17 for Cs 5p, Gd 5d, Si 3p and Cl 3p. A shell may have gaps between its marks, so its centre is a mean and needn't be a level. Weight in a distant band can pull a mark far out, and the centre too.", "The shares of the highest filled and the lowest empty state are means over any states that are degenerate with them. Those within 0.3 eV can differ, since a flatter band nearby can outweigh that state.", "The rest of the states lies in shells that aren't named, such as most elements' outer s, or in no orbital, as between the atoms. Most metals' empty p shells aren't projected on, so their neighbours' counts and shares take in part of that weight.", "The empty d shell of Cs isn't projected on, so the other atoms' shares take in part of that weight.", "The d shell of Gd is wide enough to take in part of the neighbours' states, so its weight in the filled states can be too high.", "These states are calculated without spin–orbit coupling, which would split Cs 5p and Gd 4f.", "The remaining notes are on the crystal's structure and ground state.", "r²SCAN+rVV10 can choose the wrong magnetic order, or give one to a crystal that really has none."], "caution": "The crystal's structure or ground state is in some doubt; see the notes after the results.", "structure": {"cell": {"a": 10.009, "c": 28.062}, "sites": [["Cs", "6c", 0, 0, 0.279], ["Gd", "3a", 0, 0, 0], ["Gd", "18f", 0.0695, 0.2582, 0.5568], ["Si", "3b", 0, 0, 0.5], ["Cl", "18f", 0.0379, 0.2323, 0.1714], ["Cl", "18f", 0.0732, 0.2467, 0.9456], ["Cl", "18f", 0.062, 0.2396, 0.3869]], "relaxed_in": "r²SCAN+rVV10", "starting_structure": "a guess, made by putting other elements into another crystal's structure, and relaxing or resizing it with learned potentials"}, "values": {"filled_shells": {"Cs 5p": {"electrons_per_atom": 6.0, "centre_eV": -9.79, "lower_mark_eV": -9.8, "upper_mark_eV": -9.6}, "Gd 5d": {"electrons_per_atom": 1.5, "centre_eV": -4.96, "lower_mark_eV": -6.6, "upper_mark_eV": -1.4}, "Gd 4f": {"electrons_per_atom": 7.1, "centre_eV": -6.55, "lower_mark_eV": -6.8, "upper_mark_eV": -6.2}, "Si 3p": {"electrons_per_atom": 3.2, "centre_eV": -2.14, "lower_mark_eV": -3.7, "upper_mark_eV": -1.9}, "Cl 3p": {"electrons_per_atom": 5.4, "centre_eV": -5.32, "lower_mark_eV": -6.4, "upper_mark_eV": -4.5}}, "shares_within_0.3_eV_of_the_valence_band_top_percent": {"Gd 5d": 72, "Gd 4f": 14, "Cl 3p": 10, "the rest": 4}, "shares_within_0.3_eV_of_the_conduction_band_bottom_percent": {"Gd 4f": 76, "Gd 5d": 19, "Cl 3p": 3, "the rest": 2}, "shares_of_the_highest_filled_state_percent": {"Gd 5d": 64, "Gd 4f": 23, "Cl 3p": 9, "the rest": 4}, "shares_of_the_lowest_empty_state_percent": {"Gd 4f": 61, "Gd 5d": 33, "Cl 3p": 4, "the rest": 3}, "other_spins_edge_below_the_valence_band_top_eV": 1.87, "other_spins_edge_above_the_conduction_band_bottom_eV": 0.05, "top_and_bottom_have_opposite_spins": false}, "ground_state": {"method": "r²SCAN+rVV10", "program": "our DFT code", "energy_above_hull_meV_per_atom": 12, "magnetic_order": "ferrimagnetic", "kind_of_order_is_decided_in_this_method": false}, "notes_on_the_results": {"notes": ["The highest energy at which Cs 5p holds most of the states is −9.71 eV, and the next band begins 1.55 eV above that.", "The remaining notes are on the crystal's structure and ground state.", "The magnetic order is undecided, since the lowest states are too close to rank with confidence.", "In its magnetic order, a distortion strains the crystal by up to 0.3% and shifts atoms by up to 0.05 Å, which is averaged out in the structure that is given.", "In r²SCAN+rVV10, a gap as narrow as this crystal's is often half the real one, or less."]}, "run_times": {"this_property": ["Our DFT code, r²SCAN+rVV10 single point with density of states (28 atoms, 48 k-points, 294-point k-mesh for the density of states, spin-polarised): 5.0 min on 16 vCPUs (AMD EPYC)."]}}